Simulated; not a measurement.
{"formula": "Ra3PbO4", "space_group": "C2/m", "property": "Bader charges", "method": {"name": "r²SCAN, with Bader's analysis of the density", "program": "our DFT code", "known_error": "In our tests on over 100 crystals, our DFT code's and VASP's mean charges of an element differed by 0.01 e in the median, and by about 0.3 e at most, in perchlorates, where our DFT code's match a calculation with all the electrons."}, "notes": ["Sites are numbered by element in the order of the structure's list, and are given only where an element's atoms differ by 0.05 e or more.", "A Bader charge is not an oxidation state: in a salt it's usually smaller, and in an alloy it also counts how the atoms share the space.", "Our own script averages the atoms' charges, and gives any maximum of the density on a bond between two like atoms of a non-metal or metalloid to those atoms.", "The values leave out spin–orbit coupling.", "The remaining notes are on the crystal's structure and ground state.", "Nearly all the compounds of Ra from which the hull is built are copies of like elements' compounds, so a missing competing phase is likelier than usual.", "The gap in r²SCAN is typically 20 to 30% too narrow, by our tests."], "values": {"mean_charges_e": {"Ra": 1.55, "Pb": 1.05, "O": -1.42}, "charges_of_unlike_sites_e": {"O1": -1.49, "O2": -1.44, "O3": -1.38}, "mean_basin_volumes_Å3": {"Ra": 28.7, "Pb": 26.9, "O": 17.1}}, "structure": {"cell": {"a": 7.943, "b": 8.063, "c": 11.336, "beta": 89.97}, "sites": [["Ra", "4g", 0, 0.2477, 0], ["Ra", "4h", 0, 0.25, 0.5], ["Ra", "4i", 0.2492, 0, 0.2541], ["Pb", "4i", 0.2363, 0, 0.7334], ["O", "4i", 0.2442, 0, 0.0303], ["O", "4i", 0.244, 0, 0.5223], ["O", "8j", 0.0482, 0.1997, 0.7412]], "relaxed_in": "r²SCAN", "starting_structure": "a guess, made by putting other elements into another crystal's structure, with its cell estimated from like compounds, by learned potentials and a fit to DFT's volumes"}, "ground_state": {"method": "r²SCAN", "program": "our DFT code", "energy_above_hull_meV_per_atom": 0, "magnetic_order": "none"}, "run_times": {"this_property": ["Our DFT code, r²SCAN single point with Bader charges (16 atoms, 100 k-points): 32 s on 16 vCPUs (Intel Xeon)."]}}